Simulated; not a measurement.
{"series": "Adsorption of NMe3 on metals with adsorbed O", "what_changes": "the metal, with its usual cover of O", "about": "These values are gathered from the members' own records, and the series may have further members that aren't given here. A pair of members is compared in the methods that have both. The methods disagree on it if two put it in opposite orders, each by more than any stated margin, and it's otherwise too close to tell if one is within that margin. Signs are counted likewise. A percentage is null where the mean size is within the margin. Agreement between methods doesn't show that they're right.", "quantities": [{"quantity": "adsorption energy, in eV", "methods_and_checks": ["Plane-wave PAW DFT, with one adsorbate in a periodic slab's cell. A learned potential proposed the poses, r²SCAN+rVV10 relaxed the best, and the other functionals took its lowest structure, which they relaxed again on metals and left as it was elsewhere, so another form may be lower in them. Each value is for the lowest structure found in which the adsorbate stays whole, counted from the clean slab and the free adsorbate, and is negative for binding. A member that reacted in every start, or in effect in its lowest structure, is missing. Reactions weren't searched for and no barrier was calculated, so a member with no remark on a lower product may be only metastable too. Members can also differ in their cell, as each one's coverage shows, and unlike surfaces in their slab's thickness and in how fully they're ended."], "members": [{"member": "Mo(110), with half a layer of O in threefold hollows (2×1)", "note": "0.9 per nm²; N bonded to the surface's Mo at 2.64 Å; its class is unchecked against measurements", "r²SCAN+rVV10": -1.07, "rev-vdW-DF2": -0.9, "vdW-DF2": -0.77}, {"member": "Ru(0001), with a quarter layer of O in hcp hollows (2×2)", "note": "1.0 per nm²; N bonded to the surface's Ru at 2.41 Å; its class is unchecked against measurements", "r²SCAN+rVV10": -1.52, "rev-vdW-DF2": -1.29, "vdW-DF2": -1.04}, {"member": "W(110), with half a layer of O in threefold hollows (2×1)", "note": "0.9 per nm²; N bonded to the surface's W at 2.64 Å; its class is unchecked against measurements", "r²SCAN+rVV10": -1.01, "rev-vdW-DF2": -0.85, "vdW-DF2": -0.74}, {"member": "Ir(111), with a quarter layer of O in fcc hollows (2×2)", "note": "1.0 per nm²; N bonded to the surface's Ir at 2.29 Å; its class is unchecked against measurements", "r²SCAN+rVV10": -1.66, "rev-vdW-DF2": -1.4, "vdW-DF2": -1.05}], "agreement": {"margin": 0.05, "all methods": {"on_each_member's_sign": {"agree": 4, "disagree": 0}, "on_each_pair's_order": {"agree": 4, "disagree": 0, "too_close_to_tell": 2}}, "rev-vdW-DF2 against r²SCAN+rVV10": {"on_each_member's_sign": {"agree": 4, "disagree": 0}, "on_each_pair's_order": {"agree": 5, "disagree": 0, "too_close_to_tell": 1}, "mean_difference": 0.205, "mean_absolute_difference_as_percent_of_the_mean_size": 15.6, "mean_absolute_difference_in_changes_between_members_as_percent_of_their_mean_size": 15.0}, "vdW-DF2 against r²SCAN+rVV10": {"on_each_member's_sign": {"agree": 4, "disagree": 0}, "on_each_pair's_order": {"agree": 4, "disagree": 0, "too_close_to_tell": 2}, "mean_difference": 0.415, "mean_absolute_difference_as_percent_of_the_mean_size": 31.6, "mean_absolute_difference_in_changes_between_members_as_percent_of_their_mean_size": 50.0}}}]}